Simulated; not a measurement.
{"reaction": "Ta(CH3)3Cl2 + CF3 → Ta(CH2)(CH3)2Cl2 + CHF3", "what": "Abstraction in the gas: CF3 takes H from C.", "about": "One reaction of two uncharged molecules in the gas. The first is a precursor for atomic layer or chemical vapour deposition, a fragment of one or the product of its earlier exchanges, and the other a co-reactant, etchant, by-product or radical that it may meet. Such reactions run where doses overlap, and are only analogues of those on a surface. The reaction was listed by rule, so the same pair may react faster in another way, and its molecules may never have been made. Each is taken as a monomer, though some, such as BH3 and many of Al's, dimerise. Formulas show which atoms are joined, and no multiple bonds.", "method": {"program": "PySCF 2.15.1, in Gaussian basis sets with density fitting. Elements beyond Kr have scalar-relativistic core potentials, and lighter ones no relativity.", "search": "The learned potential OrbMol-v2 searched each molecule's shapes, conformers and spins. It sought the path from random guesses with the bonds half made, and by drawing the free molecules together, and followed each saddle down on both sides. Isomers of one complex are taken to interconvert freely.", "structures": "The lowest few forms of each molecule and the lowest path's saddles were relaxed in ωB97X-D3(BJ), in def2-TZVP with def2-SVP on C and H. So were that path's intermediates, and the reactants' complex and the deepest one where the potential binds them by over 34 kJ/mol, in one whole spin. That functional also gave the harmonic vibrations (by finite differences), the dipoles, the Mayer bond orders and the Hirshfeld charges, whose free atoms are spherical, spin-restricted Hartree–Fock ones.", "energies": "Single points on those structures in def2-TZVPD, with no counterpoise correction. ωB97M-V is the main method, and each molecule has the spin that is lowest in it. Open shells are unrestricted, and so is a singlet saddle, pair's complex or molecule with a partly filled d shell, where ωB97X-D3(BJ) finds that lower. Those states were tested for stability only in that functional, from which the others start. The d⁰ molecules of Cr, Ru and Os were tested too, unless a doubt says otherwise, but are taken as open shells only where all four functionals prefer that by 8 kJ/mol or more, since exact exchange favours it. Other singlet molecules are restricted and untested. r²SCAN has no exact exchange, and usually puts barriers too low. Spin–orbit coupling is left out, but for the levels of free O, OH and halogen atoms, which are from separate first-order PBE0 runs in our DFT code.", "CCSD(T)": "On restricted Hartree–Fock orbitals with a frozen core, in def2-TZVPP, plus MP2's change on going to def2-QZVPP. It isn't extrapolated to a complete basis. Transition metals' outer s and p shells, and the d shells of Ga to Br and In to I, are correlated in these valence bases with no counterpoise correction, which overbinds their saddles and complexes (by up to 26 kJ/mol, or 39%, in a few tests in MP2).", "thermal_terms": "Ideal gases at 1 bar, of rigid rotors with unscaled harmonic vibrations, each in one conformer. The entropy of modes under about 100 cm⁻¹ is damped by Grimme's formula. All the methods share these terms.", "rates": "Transition-state theory from the free reactants over each saddle, with Eckart's tunnelling. That is in series with their meeting, as hard spheres 5 Å across, and with the products' parting, by detailed balance with such a meeting (or for a single product, with its falling apart at kT/h). They're forward rates, in the limit of high pressure, with any complex in a steady state. An error of 10 kJ/mol changes one eightfold at 300 °C. The shared entropies' error can be tenfold too, and isn't in the spread."}, "known_errors": ["Against measurements on small molecules, ωB97M-V missed three of our five marks. Its reaction enthalpies are off by 7 kJ/mol on average (8%) in 27 cases with no transition metal, which passed, and by 20 (24%) in 14 with one, which missed. Its 16 rates of abstraction are off threefold on average, which passed. Its 12 other rates are off twentyfold, and their changes between like cases by 106%, which missed. The worst are its only two of transition metals: Ti(NMe2)4 with NH3 is ten million times too slow, for no known reason, and Fe(CO)4 with H2, which changes spin, 20,000 times too fast. Its 20 activation energies are off by 7 kJ/mol (42%), which missed. In that order CCSD(T), which lacks that Ti case, is off by 6%, 16%, elevenfold, eightfold and 21%. Four more cases have no calculated rate. Nearly all the rates are of silanes and germanes, and none is of Mo, W, Ru, Rh or Ir, nor of an exchange between centres, a silylation, an addition to an oxo or a transfer of O.", "In 47 random cases with a rate, most of them small, a separate search from other random starts gave one over ten times higher in 1 (2%), by 300,000 times, and over ten times lower in 2.", "DFT refines only the potential's lowest saddle for a stage, unless that fails. "], "molecules": {"Ta(CH3)3Cl2": {"spin": "singlet", "reacting_bonds": ["C–H 1.10 Å, order 0.93"], "charges_e": ["Ta +0.68", "C -0.27"], "dipole_D": 0.05, "symmetry_number": 6}, "CF3": {"spin": "doublet", "dipole_D": 0.29, "symmetry_number": 3}, "Ta(CH2)(CH3)2Cl2": {"search": "This form is from a further search, which made its ligands change places. It's 20 kJ/mol under the first search's in ωB97M-V, from which the path was sought.", "spin": "doublet", "charges_e": ["Ta +0.65"], "dipole_D": 0.53, "symmetry_number": 2}, "CHF3": {"spin": "singlet", "reacting_bonds": ["C–H 1.10 Å, order 0.99"], "charges_e": ["C +0.21"], "dipole_D": 1.66, "symmetry_number": 3}}, "reaction_enthalpy_at_298_K_kJ_mol": {"ωB97M-V": -38.3, "PW6B95-D3(BJ)": -34.3, "PBE0-D3(BJ)": -32.7, "r²SCAN-D4": -33.2, "CCSD(T)": -39.3, "range": "6.6 kJ/mol, 19% of their mean size", "signs": "agree"}, "of_which_zero_point_kJ_mol": 0.1, "reaction_entropy_at_298_K_J_mol_K": 11.7, "ωB97M-V_reaction_free_energy_at_1_bar_kJ_mol": {"100 °C": -42.7, "200 °C": -44.0, "300 °C": -45.3, "400 °C": -46.6}, "paths": [{"whole_spin": "doublet", "tries": 208, "path": "The lowest found. A lower one may exist.", "stages": [{"saddle_between": "the reactants' complex and the products' complex, by descents on the potential, whose saddle is like this one", "imaginary_mode_cm-1": "1739i", "enthalpy_over_the_free_reactants_at_298_K_kJ_mol": {"ωB97M-V": 26.2, "PW6B95-D3(BJ)": 23.6, "PBE0-D3(BJ)": 18.0, "r²SCAN-D4": 11.7, "range": "14.5 kJ/mol, 73% of their mean size", "signs": "agree"}, "of_which_zero_point_kJ_mol": -9.9, "entropy_at_298_K_J_mol_K": -148.9, "parting": ["C–H 1.29 Å, order 0.60"], "forming": ["C–H 1.41 Å, order 0.43"], "charge_on_the_first_reactants_atoms_e": 0.02, "spin_on_them": 0.48, "structure_Å": "Ta 0.00 0.00 0.00; C 1.79 0.49 1.07; H 1.60 1.41 1.64; H 2.60 0.70 0.35; H 2.12 -0.30 1.76; C -1.88 0.54 0.85; H -2.22 1.54 0.56; H -2.64 -0.20 0.54; H -1.80 0.49 1.95; C 0.06 -1.05 -1.86; H -0.09 -0.48 -2.79; H 0.92 -1.74 -1.96; H -0.93 -1.87 -1.84; Cl 0.16 2.02 -1.13; Cl -0.13 -2.06 1.07; F -2.41 -2.83 -3.21; C -1.99 -2.80 -1.95; F -1.58 -4.01 -1.58; F -2.98 -2.39 -1.15"}], "lowest_complexes_found": [{"what": "the products' complex", "enthalpy_over_the_free_reactants_at_298_K_kJ_mol": {"ωB97M-V": -49.4, "PW6B95-D3(BJ)": -44.9, "PBE0-D3(BJ)": -41.8, "r²SCAN-D4": -42.6, "range": "7.6 kJ/mol, 17% of their mean size", "signs": "agree"}, "entropy_at_298_K_J_mol_K": -125.0, "parting": ["C–H 3.74 Å, order 0.00"], "forming": ["C–H 1.10 Å, order 0.99"], "charge_on_the_first_reactants_atoms_e": 0.05, "spin_on_them": 1.0}, {"what": "the reactants' complex", "enthalpy_over_the_free_reactants_at_298_K_kJ_mol": {"ωB97M-V": -7.3, "PW6B95-D3(BJ)": -7.2, "PBE0-D3(BJ)": -4.2, "r²SCAN-D4": -7.1, "range": "3.1 kJ/mol, of values near zero", "signs": "agree"}, "entropy_at_298_K_J_mol_K": -142.0, "parting": ["C–H 1.10 Å, order 0.94"], "forming": ["C–H 3.06 Å, order 0.00"], "charge_on_the_first_reactants_atoms_e": -0.06, "spin_on_them": 0.07}]}], "rates": {"°C": [100, 200, 300, 400], "log10_rate_constant_cm3_per_molecule_and_s": {"ωB97M-V": [-17.1, -16.6, -16.2, -15.8], "PW6B95-D3(BJ)": [-16.8, -16.3, -15.9, -15.6], "PBE0-D3(BJ)": [-16.1, -15.7, -15.4, -15.2], "r²SCAN-D4": [-15.4, -15.1, -14.9, -14.7], "range": [1.7, 1.5, 1.3, 1.1]}, "ωB97M-V_log10_chance_per_collision": [-7.6, -7.1, -6.7, -6.4], "ωB97M-V_limited_at_300_°C_by": "a saddle", "ωB97M-V_tunnelling_factor_at_the_highest_saddle": [6.8, 3.3, 2.3, 1.8]}, "run_times": ["search over shapes, conformers and spins, with the learned potential OrbMol-v2, 4 runs (4 to 15 atoms): 11 to 43 s each on 4 vCPUs (AMD EPYC, Intel Xeon).", "ωB97X-D3(BJ) relaxations and vibrations, and single points in four functionals, in PySCF, 2 runs (14 to 15 atoms): 556 to 1,160 s each on 8 vCPUs (AMD EPYC, Intel Xeon).", "ωB97X-D3(BJ) relaxations and vibrations, and single points in four functionals, in PySCF, 2 runs (4 to 5 atoms): 54 to 77 s each on 4 vCPUs (AMD EPYC).", "search for a reaction's path, with the learned potential OrbMol-v2, 2 runs (19 atoms): 284 to 508 s each on 16 vCPUs (AMD EPYC, Intel Xeon).", "ωB97X-D3(BJ) saddle search and vibrations, and single points in four functionals, in PySCF (19 atoms): 1,932 s on 16 vCPUs (AMD EPYC).", "ωB97X-D3(BJ) relaxation of a complex, its vibrations, and single points in four functionals, in PySCF, 2 runs (19 atoms): 1,758 to 2,333 s each on 16 vCPUs (AMD EPYC).", "CCSD(T) in a triple-zeta basis, and MP2 in that and a quadruple-zeta one, in PySCF (15 atoms): 2,307 s on 16 vCPUs (AMD EPYC).", "CCSD(T) in a triple-zeta basis, and MP2 in that and a quadruple-zeta one, in PySCF, 2 runs (4 to 5 atoms): 69 to 154 s each on 4 vCPUs (AMD EPYC).", "search for forms with the ligands in other places, with the learned potential OrbMol-v2 (14 atoms): 40 s on 4 vCPUs (AMD EPYC).", "ωB97X-D3(BJ) relaxations and vibrations, and single points in four functionals, in PySCF (14 atoms): 742 s on 16 vCPUs (AMD EPYC).", "CCSD(T) in a triple-zeta basis, and MP2 in that and a quadruple-zeta one, in PySCF (14 atoms): 9,853 s on 32 vCPUs (Intel Xeon)."]}